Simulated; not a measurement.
{"property": "how strain changes a point defect's energies", "host": "wurtzite AlN", "formula": "AlN", "defect": "Sc on a site of Al paired with Ti on a site of Al", "symbol": "Sc_Al–Ti_Al", "method": "Plane-wave PAW DFT, in a supercell of 300 sites with one k-point at Γ, Gaussian smearing of 0.01 eV and no symmetry, at 0 K and without vibrations, dispersion or spin–orbit coupling. Each charge starts from its own lowest site, structure and spin, which a search of many sites, rebonded shapes and random moves had found in r²SCAN and HSE06, without strain and with an older build. HSE06 relaxed the atoms to 0.005 eV/Å without strain, and to 0.01 at each strain of the series. DD-r²SCAN and r²SCAN each moved the atoms again, without strain. Each method has its own lattice and elastic constants, and its cutoff's middle is 510 eV in HSE06, 570 eV in DD-r²SCAN and 570 eV in r²SCAN. DD-r²SCAN is a dielectric-dependent global hybrid on r²SCAN, whose 23.6% of exact exchange is the inverse of r²SCAN's optical permittivity. G₀W₀ gives only the slope of the host's gap, on r²SCAN's orbitals and lattice and among 6×6×2 k-points, and warned that its gap or screening isn't converged. Each relaxed cell was searched for lower electronic states, with an open shell's net spin held. A strained one starts from the unstrained structure and magnetic order, so another form may come lower under strain. Dipoles come from the stress less the perfect supercell's, averaged over the defect's own symmetry. Charged formation energies have Kumagai and Oba's correction, with r²SCAN's static permittivity and its slope in the strain. Their dipoles take the band edge's own slope, in place of the program's estimated offset.", "known_error": "Against measurements, and as a share of their mean size, HSE06 missed the volumes of 12 dopants in Si, Ge, GaAs and diamond by 20% on average, the pressure shifts of 16 levels in Si, Ge, GaAs and InP by 19%, and the traceless dipoles of 6 defects in Si and diamond by 26%, with every clear sign right. Most of those levels' shifts are largely the band's own. No other host was checked, and so no oxide or nitride.", "definitions": "Strain and stress are positive in tension. The conventional cell's a lies along x and its b in the plane of x and y, and tensors are listed as xx, yy, zz, yz, xz and xy. The elastic dipole is minus the formation energy's slope in the strain, with the atoms' chemical potentials fixed. The relaxation volume is that energy's slope in the pressure, where 1 Å³ is 6.24 meV/GPa. It's the crystal's change of volume at a fixed number of sites. An atom's listed neighbours are only its nearest, and may leave out bonds that are over about a tenth longer. A charged defect's values depend on where its electrons go, and have the Fermi level tied to the valence band's top unless they name the conduction band. Where a strain splits either edge, dipoles and slopes take its mean, while the series takes the highest valence state and the lowest conduction one. Under biaxial strain the crystal is a film on the named plane with a free face, and under uniaxial stress a bar along the named direction with free sides, both by linear elasticity. Slopes are for the printed orientation under each equivalent plane or direction. The series takes at each sign the one that lowers the energy most, as if the defect could turn. Each charge is oriented and turned by itself, so the difference of two charges' printed slopes needn't be a level's. The values hold only for the printed form and its copies under the host's symmetry. Any form on an unlike site or along an unlike bond (basal instead of along c, or the reverse) wasn't strained, though it can lie close in energy and have slopes of the other sign.", "notes": [], "host_crystal": {"space_group": "P6_3mc", "a_b_c_Å": {"HSE06": [3.105, 3.105, 4.968], "DD-r²SCAN": [3.094, 3.094, 4.951], "r²SCAN": [3.107, 3.107, 4.979]}, "volume_per_atom_Å3": {"HSE06": 10.37, "DD-r²SCAN": 10.26, "r²SCAN": 10.41}, "bulk_modulus_GPa": {"HSE06": 212, "DD-r²SCAN": 220, "r²SCAN": 210}, "elastic_constants_in_HSE06_GPa": {"C11": 406, "C12": 140, "C13": 110, "C33": 381, "C44": 123, "C66": 133}, "band_gap_eV": {"HSE06": 5.62, "DD-r²SCAN": 6.79, "r²SCAN": 4.91}, "gap_under_pressure_meV_per_GPa": {"HSE06": 43.7, "DD-r²SCAN": 43.8, "r²SCAN": 42.1, "G₀W₀": 47.5}, "dipole_to_add_per_unit_charge_for_the_conduction_band_in_HSE06_eV": [12.2, 12.2, 4.4, 0.0, 0.0, 0.0]}, "states": [{"charge": 1, "net_spin_μB": 0, "structure_in_HSE06": {"point_group_within_0.1_Å": "m", "in_words": "One Ti has 4 N at 1.89 to 1.93 Å, and lies on a site of Al, which in the perfect crystal has 4 neighbours at a mean 1.89 Å. One Sc has 4 N at 2.02 to 2.08 Å, and lies on a site of Al, which in the perfect crystal has 4 neighbours at a mean 1.89 Å.", "nearest_atoms_Å": ["Sc 0.80 0.46 1.26", "Ti -0.80 -0.46 -1.26", "N -0.91 -0.53 0.62", "N -0.77 -2.29 -1.79", "N -2.37 0.48 -1.79", "N 0.82 0.47 -1.72", "N 2.48 -0.51 0.68", "N 0.79 2.40 0.68", "N 0.79 0.46 3.31"]}, "Bader_charges_and_volumes_in_HSE06": "Ti +2.11 e and 7.8 Å³; Sc +1.93 e and 9.0 Å³; the perfect host's Al +2.48 e and 3.7 Å³; the perfect host's N -2.48 e and 17.0 Å³", "elastic_dipole_eV": {"HSE06": [12.3, 12.0, 13.5, 0.2, 0.3, 0.3], "DD-r²SCAN": [13.1, 12.8, 14.1, 0.2, 0.3, 0.2], "r²SCAN": [12.6, 12.2, 13.9, 0.2, 0.3, 0.3]}, "relaxation_volume_Å3": {"HSE06": 9.6, "DD-r²SCAN": 9.7, "r²SCAN": 9.9}, "relaxation_volume_with_the_Fermi_level_at_the_conduction_band_Å3": {"HSE06": 16.6, "DD-r²SCAN": 16.7, "r²SCAN": 16.6}, "slopes_of_the_formation_energy": {"meV_per_%_of_biaxial_strain": {"(0 0 1)": {"HSE06": -164, "DD-r²SCAN": -179, "r²SCAN": -171}}, "meV_per_%_of_strain_under_uniaxial_stress": {"[1 0 0], [1 1 0]": {"HSE06": -60, "DD-r²SCAN": -66, "r²SCAN": -63}, "[0 1 0]": {"HSE06": -54, "DD-r²SCAN": -60, "r²SCAN": -57}}}}, {"charge": 0, "net_spin_μB": 1, "structure_in_HSE06": {"point_group_within_0.04_Å": "m", "in_words": "One Ti has 4 N at 1.96 to 2.03 Å, and lies 0.15 Å from a site of Al, which in the perfect crystal has 4 neighbours at a mean 1.89 Å. One Sc has 4 N at 2.03 to 2.09 Å, and lies on a site of Al, which in the perfect crystal has 4 neighbours at a mean 1.89 Å. The largest moments, in μB, are 0.78 on Ti.", "nearest_atoms_Å": ["Sc 0.79 0.46 1.26", "Ti -0.79 -0.46 -1.26", "N -0.72 -2.36 -1.74", "N -2.40 0.55 -1.74", "N -0.91 -0.53 0.77", "N 0.92 0.53 -1.70", "N 2.50 -0.51 0.72", "N 0.81 2.43 0.72", "N 0.81 0.47 3.34"]}, "Bader_charges_and_volumes_in_HSE06": "Ti +1.84 e and 9.0 Å³; Sc +1.92 e and 9.0 Å³", "elastic_dipole_eV": {"HSE06": [18.6, 19.7, 8.4, -0.7, -1.2, -0.9], "DD-r²SCAN": [19.8, 20.9, 8.8, -0.7, -1.2, -0.9], "r²SCAN": [18.4, 19.4, 8.3, -0.9, -1.5, -0.9]}, "relaxation_volume_Å3": {"HSE06": 11.4, "DD-r²SCAN": 11.6, "r²SCAN": 11.4}, "slopes_of_the_formation_energy": {"meV_per_%_of_biaxial_strain": {"(0 0 1)": {"HSE06": -335, "DD-r²SCAN": -358, "r²SCAN": -332}}, "meV_per_%_of_strain_under_uniaxial_stress": {"[1 0 0], [1 1 0]": {"HSE06": -112, "DD-r²SCAN": -120, "r²SCAN": -112}, "[0 1 0]": {"HSE06": -132, "DD-r²SCAN": -141, "r²SCAN": -131}}}}, {"charge": -1, "net_spin_μB": 2, "structure_in_HSE06": {"point_group_within_0.04_Å": "m", "in_words": "One Ti has 3 N at 2.03 to 2.04 Å, 1 N at 2.22 Å, 1 Sc at 2.84 Å and 2 Al at 2.91 Å, and lies 0.28 Å from a site of Al, which in the perfect crystal has 4 neighbours at a mean 1.89 Å. One Sc has 4 N at 2.04 to 2.08 Å and 1 Ti at 2.84 Å, and lies on a site of Al, which in the perfect crystal has 4 neighbours at a mean 1.89 Å. The largest moments, in μB, are 1.34 on Ti and 0.20 on Sc.", "nearest_atoms_Å": ["Sc 0.77 0.45 -1.11", "Ti -0.77 -0.45 1.11", "N 0.98 0.57 0.92", "N -0.79 -2.46 0.75", "N -2.52 0.54 0.75", "N 0.77 2.41 -1.73", "N 2.47 -0.54 -1.73", "N -0.97 -0.56 -1.67", "N -0.77 -0.45 3.33", "Al -0.82 -2.33 -1.11", "Al -2.43 0.46 -1.11"]}, "Bader_charges_and_volumes_in_HSE06": "Ti +1.54 e and 10.4 Å³; Sc +1.84 e and 9.2 Å³", "elastic_dipole_eV": {"HSE06": [26.5, 26.3, 3.3, 1.2, 2.1, 0.2], "DD-r²SCAN": [28.4, 28.1, 3.8, 1.2, 2.0, 0.2], "r²SCAN": [26.0, 25.7, 2.8, 1.3, 2.3, 0.2]}, "relaxation_volume_Å3": {"HSE06": 13.4, "DD-r²SCAN": 13.8, "r²SCAN": 13.1}, "relaxation_volume_with_the_Fermi_level_at_the_conduction_band_Å3": {"HSE06": 6.4, "DD-r²SCAN": 6.8, "r²SCAN": 6.4}, "slopes_of_the_formation_energy": {"meV_per_%_of_biaxial_strain": {"(0 0 1)": {"HSE06": -509, "DD-r²SCAN": -543, "r²SCAN": -501}}, "meV_per_%_of_strain_under_uniaxial_stress": {"[1 0 0], [1 1 0]": {"HSE06": -182, "DD-r²SCAN": -195, "r²SCAN": -181}, "[0 1 0]": {"HSE06": -178, "DD-r²SCAN": -190, "r²SCAN": -175}}}}], "levels": [{"transition": "(+1/0)", "above_the_valence_band_eV": {"HSE06": 3.53, "DD-r²SCAN": 3.95, "r²SCAN": 3.17}, "growth_of_its_distance_from_the_valence_band_meV_per_GPa": {"HSE06": 12, "DD-r²SCAN": 12, "r²SCAN": 9}, "growth_of_its_distance_from_the_conduction_band_meV_per_GPa": {"HSE06": 32, "DD-r²SCAN": 32, "r²SCAN": 33}}, {"transition": "(0/-1)", "notes": ["These charges' lowest forms are different centres, on unlike sites, along unlike axes or with their parts exchanged. So this level and its shifts hold only if the defect can move from one to the other."], "above_the_valence_band_eV": {"HSE06": 4.77, "DD-r²SCAN": 5.28, "r²SCAN": 4.14}, "growth_of_its_distance_from_the_valence_band_meV_per_GPa": {"HSE06": 12, "DD-r²SCAN": 14, "r²SCAN": 11}, "growth_of_its_distance_from_the_conduction_band_meV_per_GPa": {"HSE06": 31, "DD-r²SCAN": 30, "r²SCAN": 31}}], "agreement_of_the_methods": "Each of the defect's volumes and slopes has 3 methods. Of the 18 that aren't close to zero, they agree on every sign, and their range is a median 7% of the largest size. They agree on the order of the charges' volumes.", "series_in_HSE06": {"hydrostatic_pressure": {"volume_change_%": [-1.5, 0.0, 1.5], "pressure_GPa": [3.27, 0.0, -3.08], "band_gap_eV": [5.761, 5.623, 5.485], "charge_+1": {"change_in_formation_energy_meV": [193, 0, -187], "the_same_at_the_conduction_band_meV": [331, 0, -324], "mean_distance_from_Ti_to_its_4_nearest_N_Å": [1.899, 1.905, 1.912], "mean_distance_from_Sc_to_its_4_nearest_N_Å": [2.036, 2.045, 2.054]}, "charge_0": {"change_in_formation_energy_meV": [230, 0, -224], "mean_distance_from_Ti_to_its_4_nearest_N_Å": [1.988, 1.997, 2.006], "mean_distance_from_Sc_to_its_4_nearest_N_Å": [2.041, 2.049, 2.057]}, "charge_-1": {"change_in_formation_energy_meV": [266, 0, -263], "mean_distance_from_Ti_to_its_4_nearest_N_Å": [2.073, 2.084, 2.096], "mean_distance_from_Sc_to_its_4_nearest_N_Å": [2.052, 2.06, 2.069]}, "(+1/0)_above_the_valence_band_eV": [3.565, 3.528, 3.491], "(0/-1)_between_different_centres_above_the_valence_band_eV": [4.81, 4.773, 4.734]}, "biaxial_strain_on_(0 0 1)": {"strain_%": [-2.0, -1.0, 0.0, 1.0, 2.0], "stress_GPa": [-10.51, -5.05, 0.0, 4.65, 8.92], "volume_change_per_unit_strain": 1.42, "band_gap_eV": [6.014, 5.84, 5.623, 5.405, 5.189], "rise_of_the_valence_top_beyond_its_mean_slope_meV": [28, -2, 0, -4, -15], "charge_+1": {"change_in_formation_energy_meV": [336, 157, 0, -172, -355], "the_same_at_the_conduction_band_meV": [727, 374, 0, -389, -789], "mean_distance_from_Ti_to_its_4_nearest_N_Å": [1.889, 1.897, 1.905, 1.914, 1.923], "mean_distance_from_Sc_to_its_4_nearest_N_Å": [2.025, 2.035, 2.045, 2.056, 2.067]}, "charge_0": {"change_in_formation_energy_meV": [649, 330, 0, -337, -677], "mean_distance_from_Ti_to_its_4_nearest_N_Å": [1.974, 1.985, 1.997, 2.009, 2.021], "mean_distance_from_Sc_to_its_4_nearest_N_Å": [2.027, 2.038, 2.049, 2.061, 2.073]}, "charge_-1": {"change_in_formation_energy_meV": [970, 508, 0, -506, -1005], "mean_distance_from_Ti_to_its_4_nearest_N_Å": [2.048, 2.067, 2.084, 2.1, 2.115], "mean_distance_from_Sc_to_its_4_nearest_N_Å": [2.046, 2.052, 2.06, 2.07, 2.081]}, "(+1/0)_above_the_valence_band_eV": [3.842, 3.702, 3.528, 3.363, 3.207], "(0/-1)_between_different_centres_above_the_valence_band_eV": [5.094, 4.951, 4.773, 4.604, 4.446]}, "uniaxial_stress_along_[1 0 0]_unless_another_is_named": {"strain_%": [-1.0, 0.0, 1.0], "stress_GPa": [-3.53, 0.0, 3.35], "volume_change_per_unit_strain": 0.51, "band_gap_eV": [5.698, 5.623, 5.544], "charge_+1": {"direction": ["[0 1 0]", null, "[1 0 0]"], "change_in_formation_energy_meV": [50, 0, -64], "the_same_at_the_conduction_band_meV": [126, 0, -143], "mean_distance_from_Ti_to_its_4_nearest_N_Å": [1.902, 1.905, 1.908], "mean_distance_from_Sc_to_its_4_nearest_N_Å": [2.042, 2.045, 2.049]}, "charge_0": {"direction": ["[1 0 0]", null, "[0 1 0]"], "change_in_formation_energy_meV": [108, 0, -135], "mean_distance_from_Ti_to_its_4_nearest_N_Å": [1.993, 1.997, 2.001], "mean_distance_from_Sc_to_its_4_nearest_N_Å": [2.045, 2.049, 2.053]}, "charge_-1": {"direction": ["[0 1 0]", null, "[1 0 0]"], "change_in_formation_energy_meV": [173, 0, -185], "mean_distance_from_Ti_to_its_4_nearest_N_Å": [2.078, 2.084, 2.09], "mean_distance_from_Sc_to_its_4_nearest_N_Å": [2.057, 2.06, 2.064]}, "(+1/0)_above_the_valence_band_eV": [3.586, 3.528, 3.458], "(0/-1)_between_different_centres_above_the_valence_band_eV": [4.839, 4.773, 4.723]}}, "run_times": ["HSE06 relaxation and search for lower states of the perfect supercell, in the DFT code (300 atoms): 30 s on one H100.", "HSE06 relaxation and search for lower states, in the DFT code, 3 runs (300 atoms): 33 to 50 s each on one H100.", "HSE06 relaxations and searches for lower states under strain of the perfect supercell, in the DFT code, 4 runs (300 atoms): 50 to 97 s each on one H200.", "HSE06 relaxations and searches for lower states under strain, in the DFT code, 3 runs (300 atoms): 231 to 356 s each on one H100.", "DD-r²SCAN relaxation and search for lower states of the perfect supercell, in the DFT code (300 atoms): 43 s on one H200.", "DD-r²SCAN relaxation and search for lower states, in the DFT code, 3 runs (300 atoms): 44 to 76 s each on one H100.", "r²SCAN relaxation and search for lower states of the perfect supercell, in the DFT code (300 atoms): 66 s on 16 vCPUs (AMD EPYC).", "r²SCAN relaxation and search for lower states, in the DFT code, 3 runs (300 atoms): 170 to 365 s each on 16 vCPUs (AMD EPYC 9755, Intel Xeon 6975P-C)."]}